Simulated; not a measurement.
{"formula": "LaTaO3(TeO3)", "space_group": "P-1", "property": "band gap", "method": {"name": "HSE06, without phonons or spin–orbit coupling, but for the values that name the coupling", "program": "dft"}, "notes": ["The change that spin–orbit coupling makes to the gap is from HSE06 made self-consistent with it.", "Coordinates of k are in the reciprocal axes of the conventional cell."], "values": {"band_gap_eV": 4.91, "gap_type": "direct", "valence_top_at": "zone-boundary point k = (0.5, 0, 0)", "conduction_bottom_at": "zone-boundary point k = (0.5, 0, 0)", "least_direct_gap_eV": 4.91, "band_gap_with_spin_orbit_eV": 4.85, "gap_type_with_spin_orbit": "indirect, but nearly direct", "least_direct_gap_with_spin_orbit_eV": 4.87}, "structure": {"cell": {"a": 6.791, "b": 7.431, "c": 10.785, "alpha": 79.68, "beta": 76.84, "gamma": 90.08}, "sites": [["La", "2i", 0.1778, 0.2156, 0.1523], ["La", "2i", 0.2607, 0.3609, 0.4933], ["Ta", "2i", 0.3135, 0.0466, 0.8015], ["Ta", "2i", 0.3212, 0.5417, 0.7991], ["Te", "2i", 0.1712, 0.7034, 0.1999], ["Te", "2i", 0.2368, 0.871, 0.498], ["O", "2i", 0.0036, 0.1024, 0.7861], ["O", "2i", 0.0094, 0.4821, 0.8147], ["O", "2i", 0.0328, 0.1774, 0.4044], ["O", "2i", 0.1094, 0.63, 0.3838], ["O", "2i", 0.2143, 0.7871, 0.8169], ["O", "2i", 0.248, 0.0644, 0.9703], ["O", "2i", 0.3126, 0.4492, 0.9654], ["O", "2i", 0.3205, 0.0431, 0.5907], ["O", "2i", 0.3464, 0.6509, 0.5751], ["O", "2i", 0.3576, 0.3157, 0.7193], ["O", "2i", 0.3971, 0.3888, 0.2589], ["O", "2i", 0.4128, 0.995, 0.2198]], "relaxed_in": "r²SCAN", "starting_structure": "a guess, made by putting other elements into another crystal's structure, and relaxing or resizing it with learned potentials"}, "ground_state": {"method": "r²SCAN", "program": "dft", "energy_above_hull_meV_per_atom": 1, "band_gap_eV": 3.94, "band_gap_with_spin_orbit_eV": 3.89, "magnetic_order": "none"}, "notes_on_the_results": {"notes": ["The conduction bands are as low at a point near k = (0.35, 0.01, −0.19), to within 0.01 eV."], "on_the_method": {"known_error": "In our tests on 35 oxides of early transition metals to which it gave over 4 eV, HSE06's gap was always wider than the measured one, mostly an edge of absorption, by 1.0 eV on average."}}, "run_times": {"this_property": ["HSE06 single point with band energies, 2 runs (36 atoms, 12 k-points): 27 s (bands at 2 k-points) and 61 s (bands at 10 k-points) on 16 vCPUs (AMD EPYC).", "HSE06+SOC single point with band energies (36 atoms, 12 k-points, bands at 2 k-points): 2.6 min on 32 vCPUs (AMD EPYC).", "Together these used 1.8 vCPU-hours."]}}